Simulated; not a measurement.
{"formula": "SrRu4P12", "space_group": "Im-3", "property": "orbital make-up of the electronic states", "method": {"name": "r²SCAN, with Löwdin's projections of the states", "program": "our DFT code", "known_error": "In our tests on 61 crystals, our DFT code and VASP agreed within 0.05 eV on a centre and 1 point on a share nine times in ten, but another choice of orbitals often changes a share by 10 to 60% of itself, and typically moves a centre by 0.1 eV, or by 0.3 for an early metal's d and 0.7 for a metal's p."}, "notes": ["Our DFT code projects the states on free atoms' orbitals, made orthogonal by Löwdin's method, and our own script averages over energy, so counts and shares are approximate.", "A shell's centre is the mean energy of the middle 80% of its filled states, over all its element's atoms, and its marks are the means around their 10% and 90% points. Its count includes its share of the bonds, so a formally empty shell has one too.", "Energies are from the Fermi level, and states are counted down to −12 eV, or −17 for P 3p. A shell may have gaps between its marks, so its centre is a mean and needn't be a level. Weight in a distant band can pull a mark far out, and the centre too.", "Densities of states are of both spins, and are converged to about 5%, except beside narrow peaks and in dips. Those at the Fermi level are averaged over about 0.1 eV, so beside a steep edge they take in its tail.", "The rest of the states lies in shells that aren't named, such as most elements' outer s, or in no orbital, as between the atoms. Most metals' empty p shells aren't projected on, so their neighbours' counts and shares take in part of that weight.", "The empty d shell of Sr is projected on for the shares, and not for the counts.", "The d shell of Sr is wide enough to take in part of the neighbours' states, so its weight at the Fermi level can be too high."], "values": {"filled_shells": {"Ru 4d": {"electrons_per_atom": 7.5, "centre_eV": -2.03, "lower_mark_eV": -5.5, "upper_mark_eV": -0.4}, "P 3p": {"electrons_per_atom": 3.4, "centre_eV": -3.63, "lower_mark_eV": -8.4, "upper_mark_eV": -0.7}}, "states_at_the_fermi_level_per_eV_per_atom": 0.21, "mean_states_per_eV_per_atom_in_ranges_from_the_fermi_level": {"−1.5 to 0 eV": 0.97, "−0.3 to 0 eV": 0.82, "0 to 0.3 eV": 0.095, "0 to 1.5 eV": 0.078}, "shares_at_the_fermi_level_percent": {"P 3p": 48, "Ru 4d": 44, "Sr 4d": 3, "the rest": 5}, "states_at_the_fermi_level_per_eV_per_atom_of_its_element": {"Sr 4d": 0.11, "Ru 4d": 0.39, "P 3p": 0.14}}, "structure": {"cell": {"a": 8.087}, "sites": [["Sr", "2a", 0, 0, 0], ["Ru", "8c", 0.25, 0.25, 0.25], ["P", "24g", 0, 0.1435, 0.3598]], "relaxed_in": "r²SCAN", "starting_structure": "a guess, made by putting other elements into another crystal's structure, and relaxing or resizing it with learned potentials"}, "ground_state": {"method": "r²SCAN", "program": "our DFT code", "energy_above_hull_meV_per_atom": 15, "magnetic_order": "none"}, "notes_on_the_results": {"notes": ["Within 1.5 eV of the Fermi level the density of states, per eV and atom and averaged over about 0.1 eV, is highest (1.25) at −0.70 eV. It stays above half of that from −2.28 to −0.08 eV, which reaches beyond those 1.5 eV. Within 1.5 eV of the Fermi level it is lowest (0.010) at the upper end of that range."]}, "run_times": {"this_property": ["Our DFT code, r²SCAN single point with density of states, 2 runs (17 atoms, 6×6×6 k-mesh, 12×12×12 k-mesh for the density of states): 17 to 20 s each on 16 vCPUs (AMD EPYC).", "Of these, the runs added for the analysis of the shells (methods run: r²SCAN) used 5.3 vCPU-minutes.", "Of these, the runs added for the analysis of the Fermi level (methods run: r²SCAN) used 4.5 vCPU-minutes.", "A calculation may also rest on runs that weren't added for it."]}}